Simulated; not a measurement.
{"series": "Ordered monolayers: R–COOH → RCOO* + ½ H₂; bare Al(111); 2.90 molecules per nm²", "what_changes": "the tail", "about": "These values are gathered from the members' own records, and the series may have further members that aren't given here. A pair of members is compared in the methods that have both. The methods disagree on it if two put it in opposite orders, each by more than any stated margin, and it's otherwise too close to tell if one is within that margin. Signs are counted likewise. A percentage is null where the mean size is within the margin. Agreement between methods doesn't show that they're right.", "quantities": [{"quantity": "the energy of the equation, per molecule, in eV", "methods_and_checks": ["Plane-wave PAW DFT in VASP 6.6.1, at 0 K with no vibrations. rev-vdW-DF2 relaxed the structures, and r²SCAN+rVV10, optB88-vdW and BEEF-vdW are single points on those. This slab is thin: in single points with six more planes, three layers bound 0.05 to 0.14 eV (3 to 4%) more weakly, and their changes of work function were up to 0.1 eV (8%) more negative. These calculations missed our marks against measured monolayers, as their changes of work function are off by 69 to 87%, mostly too negative, and their energies are unchecked. A second, harder search of 55 random layers found a packing over 0.1 eV lower for 3 of them, by up to 0.3 eV (16%). It moved their changes of work function, which depend strongly on the packing, by about 0.14 eV (12%) on average, and by up to 1.6 eV."], "members": [{"member": "R = 1H,1H,2H,2H-perfluorohexyl", "rev-vdW-DF2": -2.19, "r²SCAN+rVV10": -2.26, "optB88-vdW": -2.59, "BEEF-vdW": -2.09}, {"member": "R = pentafluorophenyl", "rev-vdW-DF2": -2.13, "r²SCAN+rVV10": -2.09, "optB88-vdW": -2.42, "BEEF-vdW": -2.01}, {"member": "R = 1H,1H,2H,2H-perfluorodecyl", "rev-vdW-DF2": -2.43, "r²SCAN+rVV10": -2.58, "optB88-vdW": -3.07, "BEEF-vdW": -2.48}], "agreement": {"margin": 0.1, "all methods": {"on_each_member's_sign": {"agree": 3, "disagree": 0}, "on_each_pair's_order": {"agree": 2, "disagree": 0, "too_close_to_tell": 1}}, "r²SCAN+rVV10 against rev-vdW-DF2": {"on_each_member's_sign": {"agree": 3, "disagree": 0}, "on_each_pair's_order": {"agree": 2, "disagree": 0, "too_close_to_tell": 1}, "mean_difference": -0.06, "mean_absolute_difference_as_percent_of_the_mean_size": 3.9, "mean_absolute_difference_in_changes_between_members_as_percent_of_their_mean_size": 63.3}, "optB88-vdW against rev-vdW-DF2": {"on_each_member's_sign": {"agree": 3, "disagree": 0}, "on_each_pair's_order": {"agree": 2, "disagree": 0, "too_close_to_tell": 1}, "mean_difference": -0.443, "mean_absolute_difference_as_percent_of_the_mean_size": 19.7, "mean_absolute_difference_in_changes_between_members_as_percent_of_their_mean_size": 116.7}, "BEEF-vdW against rev-vdW-DF2": {"on_each_member's_sign": {"agree": 3, "disagree": 0}, "on_each_pair's_order": {"agree": 2, "disagree": 0, "too_close_to_tell": 1}, "mean_difference": 0.0567, "mean_absolute_difference_as_percent_of_the_mean_size": 4.0, "mean_absolute_difference_in_changes_between_members_as_percent_of_their_mean_size": 56.7}}}, {"quantity": "the change of work function, in eV", "methods_and_checks": ["Plane-wave PAW DFT in VASP 6.6.1, at 0 K with no vibrations. rev-vdW-DF2 relaxed the structures, and r²SCAN+rVV10, optB88-vdW and BEEF-vdW are single points on those. This slab is thin: in single points with six more planes, three layers bound 0.05 to 0.14 eV (3 to 4%) more weakly, and their changes of work function were up to 0.1 eV (8%) more negative. These calculations missed our marks against measured monolayers, as their changes of work function are off by 69 to 87%, mostly too negative, and their energies are unchecked. A second, harder search of 55 random layers found a packing over 0.1 eV lower for 3 of them, by up to 0.3 eV (16%). It moved their changes of work function, which depend strongly on the packing, by about 0.14 eV (12%) on average, and by up to 1.6 eV."], "members": [{"member": "R = 1H,1H,2H,2H-perfluorohexyl", "rev-vdW-DF2": -0.53, "r²SCAN+rVV10": -0.65, "optB88-vdW": -0.5, "BEEF-vdW": -0.46}, {"member": "R = pentafluorophenyl", "rev-vdW-DF2": 0.04, "r²SCAN+rVV10": -0.16, "optB88-vdW": 0.11, "BEEF-vdW": 0.13}, {"member": "R = 1H,1H,2H,2H-perfluorodecyl", "rev-vdW-DF2": 0.3, "r²SCAN+rVV10": 0.2, "optB88-vdW": 0.34, "BEEF-vdW": 0.37}], "agreement": {"margin": 0.3, "all methods": {"on_each_member's_sign": {"agree": 1, "disagree": 0, "too_close_to_tell": 2}, "on_each_pair's_order": {"agree": 2, "disagree": 0, "too_close_to_tell": 1}}, "r²SCAN+rVV10 against rev-vdW-DF2": {"on_each_member's_sign": {"agree": 1, "disagree": 0, "too_close_to_tell": 2}, "on_each_pair's_order": {"agree": 2, "disagree": 0, "too_close_to_tell": 1}, "mean_difference": -0.14, "mean_absolute_difference_as_percent_of_the_mean_size": null, "mean_absolute_difference_in_changes_between_members_as_percent_of_their_mean_size": 12.0}, "optB88-vdW against rev-vdW-DF2": {"on_each_member's_sign": {"agree": 1, "disagree": 0, "too_close_to_tell": 2}, "on_each_pair's_order": {"agree": 2, "disagree": 0, "too_close_to_tell": 1}, "mean_difference": 0.0467, "mean_absolute_difference_as_percent_of_the_mean_size": null, "mean_absolute_difference_in_changes_between_members_as_percent_of_their_mean_size": 4.8}, "BEEF-vdW against rev-vdW-DF2": {"on_each_member's_sign": {"agree": 1, "disagree": 0, "too_close_to_tell": 2}, "on_each_pair's_order": {"agree": 2, "disagree": 0, "too_close_to_tell": 1}, "mean_difference": 0.0767, "mean_absolute_difference_as_percent_of_the_mean_size": null, "mean_absolute_difference_in_changes_between_members_as_percent_of_their_mean_size": 2.4}}}]}